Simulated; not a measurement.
{"series": "Thermal ALD on Rh(111) with H2", "what_changes": "the metal's precursor", "about": "These values are gathered from the members' own records, and the series may have further members that aren't given here. A pair of members is compared in the methods that have both. The methods disagree on it if two put it in opposite orders, each by more than any stated margin, and it's otherwise too close to tell if one is within that margin. Signs are counted likewise. A percentage is null where the mean size is within the margin. Agreement between methods doesn't show that they're right.", "quantities": [{"quantity": "the lowest temperature at which the film grows, limited or not, in K", "methods_and_checks": ["Our own mean-field simulations of thermal ALD on one face of the film, every 25 °C from 50 to 650 °C, with rate constants from plane-wave DFT: rev-vdW-DF2's structures and vibrations, and each functional's single points. Doses are 10 Pa of the precursor for 2 s and 100 Pa of each co-reactant for 10 s. optB88-vdW is close kin to rev-vdW-DF2, and RPBE has no dispersion, which can give a molecule a false barrier to landing. The model has only the film's own surface and buries free carbon only where a quantity says so, so it can miss the decomposition that ends a real window. It assumes that by-products never return, so that an uphill cycle can run, that a dose of Si or B limits itself, and that just one layer of a compound film can react in a cycle, and mixes freely. It also assumes that H and a co-reactant's own species don't crowd the precursor's, though in DFT's layers they do. Many windows rest on that, so a note gives rev-vdW-DF2's value with shared crowding where it differs. Each cycle has its own list of steps, whose choice can change a carbon-bearing precursor's growth hundreds of times, and decide whether there is any. A full layer can jam, since a step's products need their whole size in it, which can give a false lack of growth. Growth can be very sensitive to those sizes: making one residue 7% smaller cut one cycle's a hundredfold, and giving fragments that differ only in H their own sizes, in place of one, moved some onsets by over 200 K, in several functionals alike. Growth counts as the film's where it's near its composition, the precursor doesn't go on depositing with its residues, and no one foreign solid stays favoured, with over one atom a nm² of its foreign elements on the face, through all the doses (in unlimited growth, the precursor's) of the last cycle, or of most of the last ones where they swing. One usually is after some dose, so a real film may be impure. Growth doesn't count as self-limited where a longer dose of the precursor, or of a co-reactant with Al or Zn, was found to raise the deposit steeply, to several layers. All four functionals put every checked deposition from a halide, a carbonyl or RuO4 too far uphill, by about half of its enthalpy's mean size, so a lack of growth, or etching, may be false even where they agree. This model missed our pass mark against published processes (70% of each outcome right, and temperatures within 50 K, better than guessing their median and 75% in order). So did an earlier version, whose cases guided its changes. It ran at its own doses, on flat faces, and is fitted to no case, but wasn't built blind to any. Growth counted, self-limited or not, at any temperature that the paper tried, unless one foreign solid stayed favoured. The figures are rev-vdW-DF2's. Its new cases are too few for a pass. Of 6 processes that grew the metal, it grew it in 3, but all of those are just old cases with one more dose. In 6 that grew an oxide or a nitride, it grew no metal, but nothing else either. For 7 precursors, its temperatures of decomposition were a mean 219 K from the published ones (42% of the absolute temperature; +162 K with its sign), or 120 K (23%; +40 K) if their carbon can become graphite, against 85 K for guessing their median. Many of the published ones are only upper bounds, and one is disputed. On the old cases, which are no test of the changes, it grew the metal in 19 of the 24 that did (RPBE in 4, and rev-vdW-DF2 in 2 if every adsorbate crowds every other), and wrongly in 3 of the 11 that didn't. It was off by 78 K (16%; +58 K) in 18 lowest reported temperatures of growth, against 47 K for guessing, and by 267 K (50%; +255 K) in 8 of decomposition, or 126 K (24%; +37 K) with graphite, against 86 K. Temperatures outside 50 to 650 °C count as those ends, and without graphite 9 of the 15 precursors didn't decompose below 650 °C. Most of the processes that grew the metal burn the ligands of Ru, Rh or Ir, and none confirms the model's growth from a chloride, or of a silicide or an aluminide. The model also missed our pass mark on published processes for Co, Cu, Ni, Pt, W and four nitrides, with no silicide or aluminide among them. They were listed beforehand, but the model was then changed after runs on closely related cycles, and a few weren't calculated. In rev-vdW-DF2 it grew the metal in 13 of 15 that did (7 if every adsorbate crowds every other, and 4 in RPBE), though two of those were only a Cu precursor's own decomposition. The count stayed at 13 until more of nitrogen's steps were added, which made it 14, but that came after these results had been seen, so the gain is no test. It grew the metal in just 2 of 12 more that had been set aside as poorer tests. It grew a conducting nitride in 2 of 10 that did, and only from 450 °C. Of 28 that gave an oxide, another nitride or nothing, it wrongly grew the conductor in 11 (4 with that crowding), and nothing in 14. With O₂ or O₃ as the only co-reactant, all 12 processes of Co, Cu, Ni and W really gave oxides, but it gave the metal in 7. It was off by a mean 122 K (23% of the absolute temperature; +89 K with its sign) in 11 lowest reported temperatures of growth, most of all on the nitrides, against 79 K for guessing their median. In 11 temperatures of decomposition, many only bounds and none on Cu or Ni, it was off by 264 K (51%; +264 K), or 135 K (26%; +84 K) with graphite, against 66 K. Those figures count as 650 °C the 2 that didn't grow below that, and the 7 that didn't decompose (1 with graphite)."], "members": [{"member": "Rh(C2H4)2(acac)", "note": "None up to 923 K in RPBE. The cycles already deposit from 423 K in rev-vdW-DF2 (solid C) and 398 K in optB88-vdW (solid C), and only the favouring of that solid keeps this from counting. How much of it would form wasn't calculated. The model keeps such atoms on top, for another dose to remove, so a real film may be less pure, or that solid. The precursor's carbon has no sink in the model's main runs, so any that stays shuts the face, and limits the growth by assumption. A lack of deposition by the precursor alone, or a window's upper end, is therefore no sign that it's stable. Only bare C atoms and chains become graphite, so any other fragments can jam the face, and delay that by over 100 K.", "rev-vdW-DF2": 473.0, "r²SCAN+rVV10": 448.0, "optB88-vdW": 448.0}, {"member": "Rh(C2H4)2Cp", "note": "None up to 923 K in RPBE. With shared crowding, 598 K. The cycles already deposit from 498 K in rev-vdW-DF2 (solid C) and 473 K in optB88-vdW (solid C), and only the favouring of that solid keeps this from counting. How much of it would form wasn't calculated. At 350 °C rev-vdW-DF2 favours solid C after Rh(C2H4)2Cp, by 0.92 eV an atom. The model keeps such atoms on top, for another dose to remove, so a real film may be less pure, or that solid. The precursor's carbon has no sink in the model's main runs, so any that stays shuts the face, and limits the growth by assumption. A lack of deposition by the precursor alone, or a window's upper end, is therefore no sign that it's stable. In the other limit, if its carbon can also become graphite with no barrier, which may be too easy, the precursor alone first goes on depositing at 350 °C in rev-vdW-DF2. Only bare C atoms and chains become graphite, so any other fragments can jam the face, and delay that by over 100 K. At 200 °C in r²SCAN+rVV10 the cycles don't settle, but swing, and their mean is given. Such swings need the model's uniform layer, and may not be real.", "rev-vdW-DF2": 573.0, "r²SCAN+rVV10": 473.0, "optB88-vdW": 573.0}, {"member": "Rh(CH2CHCH2)(CO)2", "note": "The cycles already deposit from 348 K in RPBE (solid C), and only the favouring of that solid keeps this from counting. How much of it would form wasn't calculated. At 200 °C rev-vdW-DF2 favours solid C after Rh(CH2CHCH2)(CO)2, by 1.19 eV an atom. The model keeps such atoms on top, for another dose to remove, so a real film may be less pure, or that solid. The precursor's carbon has no sink in the model's main runs, so any that stays shuts the face, and limits the growth by assumption. A lack of deposition by the precursor alone, or a window's upper end, is therefore no sign that it's stable. In the other limit, if its carbon can also become graphite with no barrier, which may be too easy, the precursor alone first goes on depositing at 200 °C in rev-vdW-DF2. Only bare C atoms and chains become graphite, so any other fragments can jam the face, and delay that by over 100 K.", "rev-vdW-DF2": 373.0, "r²SCAN+rVV10": 398.0, "optB88-vdW": 348.0, "RPBE": 423.0}, {"member": "Rh(CH2CHCH2)3", "note": "Perhaps lower in rev-vdW-DF2, r²SCAN+rVV10, optB88-vdW and RPBE. At 250 °C rev-vdW-DF2 favours solid C after Rh(CH2CHCH2)3, by 1.16 eV an atom. The model keeps such atoms on top, for another dose to remove, so a real film may be less pure, or that solid. As the precursor lands, a ligand already lets go of much of its hold on the metal, so its binding includes that, and its first barriers aren't those of the whole molecule. Whether a search finds such a form is partly chance, and can make similar precursors' binding differ by over 2 eV. The precursor's carbon has no sink in the model's main runs, so any that stays shuts the face, and limits the growth by assumption. A lack of deposition by the precursor alone, or a window's upper end, is therefore no sign that it's stable. In the other limit, if its carbon can also become graphite with no barrier, which may be too easy, the precursor alone first goes on depositing at 175 °C in rev-vdW-DF2. Only bare C atoms and chains become graphite, so any other fragments can jam the face, and delay that by over 100 K."}, {"member": "Rh(CH2CHCHCH2)Cp", "note": "Perhaps lower in r²SCAN+rVV10 and RPBE. The cycles already deposit from 398 K in rev-vdW-DF2 (solid C) and 423 K in optB88-vdW (solid C), and only the favouring of that solid keeps this from counting. How much of it would form wasn't calculated. At 350 °C rev-vdW-DF2 favours solid C after Rh(CH2CHCHCH2)Cp, by 0.97 eV an atom. The model keeps such atoms on top, for another dose to remove, so a real film may be less pure, or that solid. As the precursor lands, a ligand already lets go of much of its hold on the metal, so its binding includes that, and its first barriers aren't those of the whole molecule. Whether a search finds such a form is partly chance, and can make similar precursors' binding differ by over 2 eV. The precursor's carbon has no sink in the model's main runs, so any that stays shuts the face, and limits the growth by assumption. A lack of deposition by the precursor alone, or a window's upper end, is therefore no sign that it's stable. In the other limit, if its carbon can also become graphite with no barrier, which may be too easy, the precursor alone first goes on depositing at 450 °C in rev-vdW-DF2. Only bare C atoms and chains become graphite, so any other fragments can jam the face, and delay that by over 100 K. ", "rev-vdW-DF2": 448.0, "optB88-vdW": 598.0}, {"member": "Rh(EtCp)(CO)2", "note": "With shared crowding, 623 K. The cycles already deposit from 348 K in RPBE (solid C), and only the favouring of that solid keeps this from counting. How much of it would form wasn't calculated. At 350 °C rev-vdW-DF2 favours solid C after Rh(EtCp)(CO)2, by 0.94 eV an atom. The model keeps such atoms on top, for another dose to remove, so a real film may be less pure, or that solid. The precursor's carbon has no sink in the model's main runs, so any that stays shuts the face, and limits the growth by assumption. A lack of deposition by the precursor alone, or a window's upper end, is therefore no sign that it's stable. In the other limit, if its carbon can also become graphite with no barrier, which may be too easy, the precursor alone first goes on depositing at 325 °C in rev-vdW-DF2. Only bare C atoms and chains become graphite, so any other fragments can jam the face, and delay that by over 100 K.", "rev-vdW-DF2": 398.0, "r²SCAN+rVV10": 423.0, "optB88-vdW": 373.0, "RPBE": 398.0}, {"member": "Rh(EtCp)(chd)", "note": "None up to 923 K in RPBE. With shared crowding, 598 K. The cycles already deposit from 548 K in rev-vdW-DF2 (solid C) and 523 K in optB88-vdW (solid C), and only the favouring of that solid keeps this from counting. How much of it would form wasn't calculated. At 350 °C rev-vdW-DF2 favours solid C after Rh(EtCp)(chd), by 0.81 eV an atom. The model keeps such atoms on top, for another dose to remove, so a real film may be less pure, or that solid. The precursor's carbon has no sink in the model's main runs, so any that stays shuts the face, and limits the growth by assumption. A lack of deposition by the precursor alone, or a window's upper end, is therefore no sign that it's stable. In the other limit, if its carbon can also become graphite with no barrier, which may be too easy, the precursor alone first goes on depositing at 325 °C in rev-vdW-DF2. Only bare C atoms and chains become graphite, so any other fragments can jam the face, and delay that by over 100 K.", "rev-vdW-DF2": 573.0, "r²SCAN+rVV10": 573.0, "optB88-vdW": 573.0}, {"member": "Rh(EtCp)(cod)", "note": "None up to 923 K in RPBE. With shared crowding, 673 K. The cycles already deposit from 548 K in rev-vdW-DF2 (solid C) and 523 K in optB88-vdW (solid C), and only the favouring of that solid keeps this from counting. How much of it would form wasn't calculated. At 400 °C rev-vdW-DF2 favours solid C after Rh(EtCp)(cod), by 0.83 eV an atom. The model keeps such atoms on top, for another dose to remove, so a real film may be less pure, or that solid. The precursor's carbon has no sink in the model's main runs, so any that stays shuts the face, and limits the growth by assumption. A lack of deposition by the precursor alone, or a window's upper end, is therefore no sign that it's stable. In the other limit, if its carbon can also become graphite with no barrier, which may be too easy, the precursor alone first goes on depositing at 325 °C in rev-vdW-DF2. Only bare C atoms and chains become graphite, so any other fragments can jam the face, and delay that by over 100 K. At 250 to 275 °C in r²SCAN+rVV10; 250 °C in optB88-vdW the cycles don't settle, but swing, and their mean is given. Such swings need the model's uniform layer, and may not be real.", "rev-vdW-DF2": 648.0, "r²SCAN+rVV10": 548.0, "optB88-vdW": 548.0}, {"member": "Rh(Me-amd)(CO)2", "note": "None up to 923 K in rev-vdW-DF2 and optB88-vdW. The cycles already deposit from 548 K in rev-vdW-DF2 (solid C) and 548 K in optB88-vdW (solid C), and only the favouring of that solid keeps this from counting. How much of it would form wasn't calculated. That run has only the shared steps, and may crowd the precursor's own O, N or Si differently, so either result may be false. The precursor's carbon has no sink in the model's main runs, so any that stays shuts the face, and limits the growth by assumption. A lack of deposition by the precursor alone, or a window's upper end, is therefore no sign that it's stable. In the other limit, if its carbon can also become graphite with no barrier, which may be too easy, the precursor alone first goes on depositing at 275 °C in rev-vdW-DF2. Only bare C atoms and chains become graphite, so any other fragments can jam the face, and delay that by over 100 K. Only thresholds tell the two apart, so it may still rise in step with the dose.", "r²SCAN+rVV10": 573.0, "RPBE": 348.0}, {"member": "Rh(MeCp)(chd)", "note": "None up to 923 K in RPBE. With shared crowding, 673 K. The cycles already deposit from 573 K in rev-vdW-DF2 (solid C) and 598 K in optB88-vdW (solid C), and only the favouring of that solid keeps this from counting. How much of it would form wasn't calculated. At 400 °C rev-vdW-DF2 favours solid C after Rh(MeCp)(chd), by 1.04 eV an atom. The model keeps such atoms on top, for another dose to remove, so a real film may be less pure, or that solid. The precursor's carbon has no sink in the model's main runs, so any that stays shuts the face, and limits the growth by assumption. A lack of deposition by the precursor alone, or a window's upper end, is therefore no sign that it's stable. In the other limit, if its carbon can also become graphite with no barrier, which may be too easy, the precursor alone first goes on depositing at 375 °C in rev-vdW-DF2. Only bare C atoms and chains become graphite, so any other fragments can jam the face, and delay that by over 100 K.", "rev-vdW-DF2": 648.0, "r²SCAN+rVV10": 573.0, "optB88-vdW": 648.0}, {"member": "Rh(acac)(CO)2", "note": "With shared crowding, 473 K. The cycles already deposit from 448 K in r²SCAN+rVV10 (solid C), 398 K in optB88-vdW (solid C) and 473 K in RPBE (solid C), and only the favouring of that solid keeps this from counting. How much of it would form wasn't calculated. At 225 °C rev-vdW-DF2 favours solid C after Rh(acac)(CO)2, by 1.14 eV an atom. The model keeps such atoms on top, for another dose to remove, so a real film may be less pure, or that solid. The precursor's carbon has no sink in the model's main runs, so any that stays shuts the face, and limits the growth by assumption. A lack of deposition by the precursor alone, or a window's upper end, is therefore no sign that it's stable. Only bare C atoms and chains become graphite, so any other fragments can jam the face, and delay that by over 100 K.", "rev-vdW-DF2": 398.0, "r²SCAN+rVV10": 473.0, "optB88-vdW": 473.0, "RPBE": 698.0}, {"member": "Rh(acac)(cod)", "note": "None up to 923 K in RPBE. With shared crowding, 673 K. The cycles already deposit from 573 K in rev-vdW-DF2 (solid C) and 523 K in optB88-vdW (solid C), and only the favouring of that solid keeps this from counting. How much of it would form wasn't calculated. At 400 °C rev-vdW-DF2 favours solid C after Rh(acac)(cod), by 0.93 eV an atom. The model keeps such atoms on top, for another dose to remove, so a real film may be less pure, or that solid. The precursor's carbon has no sink in the model's main runs, so any that stays shuts the face, and limits the growth by assumption. A lack of deposition by the precursor alone, or a window's upper end, is therefore no sign that it's stable. In the other limit, if its carbon can also become graphite with no barrier, which may be too easy, the precursor alone first goes on depositing at 375 °C in rev-vdW-DF2. Only bare C atoms and chains become graphite, so any other fragments can jam the face, and delay that by over 100 K. At 225 to 250 °C in optB88-vdW the cycles don't settle, but swing, and their mean is given. Such swings need the model's uniform layer, and may not be real.", "rev-vdW-DF2": 648.0, "r²SCAN+rVV10": 573.0, "optB88-vdW": 673.0}, {"member": "Rh(acac)3", "note": "None up to 923 K in RPBE. With shared crowding, 498 K. The model keeps such atoms on top, for another dose to remove, so a real film may be less pure, or that solid. The precursor's carbon has no sink in the model's main runs, so any that stays shuts the face, and limits the growth by assumption. A lack of deposition by the precursor alone, or a window's upper end, is therefore no sign that it's stable. In the other limit, if its carbon can also become graphite with no barrier, which may be too easy, the precursor alone first goes on depositing at 225 °C in rev-vdW-DF2. Only bare C atoms and chains become graphite, so any other fragments can jam the face, and delay that by over 100 K.", "rev-vdW-DF2": 473.0, "r²SCAN+rVV10": 498.0, "optB88-vdW": 448.0}, {"member": "Rh(cod)Cp", "note": "None up to 923 K in RPBE. With shared crowding, 623 K. The cycles already deposit from 498 K in rev-vdW-DF2 (solid C), 473 K in r²SCAN+rVV10 (solid C) and 498 K in optB88-vdW (solid C), and only the favouring of that solid keeps this from counting. How much of it would form wasn't calculated. At 350 °C rev-vdW-DF2 favours solid C after Rh(cod)Cp, by 1.00 eV an atom. The model keeps such atoms on top, for another dose to remove, so a real film may be less pure, or that solid. The precursor's carbon has no sink in the model's main runs, so any that stays shuts the face, and limits the growth by assumption. A lack of deposition by the precursor alone, or a window's upper end, is therefore no sign that it's stable. In the other limit, if its carbon can also become graphite with no barrier, which may be too easy, the precursor alone first goes on depositing at 375 °C in rev-vdW-DF2. Only bare C atoms and chains become graphite, so any other fragments can jam the face, and delay that by over 100 K. At 175 to 225 °C in r²SCAN+rVV10 the cycles don't settle, but swing, and their mean is given. Such swings need the model's uniform layer, and may not be real.", "rev-vdW-DF2": 573.0, "r²SCAN+rVV10": 498.0, "optB88-vdW": 598.0}, {"member": "Rh(hfac)(CO)2", "note": "The cycles already deposit from 398 K in rev-vdW-DF2 (solid C) and 398 K in optB88-vdW (solid C), and only the favouring of that solid keeps this from counting. How much of it would form wasn't calculated. The model keeps such atoms on top, for another dose to remove, so a real film may be less pure, or that solid. The precursor's carbon has no sink in the model's main runs, so any that stays shuts the face, and limits the growth by assumption. A lack of deposition by the precursor alone, or a window's upper end, is therefore no sign that it's stable. In the other limit, if its carbon can also become graphite with no barrier, which may be too easy, the precursor alone still stops up to 650 °C in rev-vdW-DF2. Other residues, or fragments that don't reach bare C, can still shut the face, so that is no sign of stability either. Such swings need the model's uniform layer, and may not be real.", "rev-vdW-DF2": 423.0, "r²SCAN+rVV10": 448.0, "optB88-vdW": 423.0, "RPBE": 573.0}, {"member": "RhCl3", "note": "Perhaps lower in RPBE. With shared crowding, 448 K. In rev-vdW-DF2, if it is as volatile as RhI3, RhCl3's dose is over 10,000 times its vapour pressure at 50 to 575 °C, so it would probably just condense there. The model doesn't let it, so any growth there may be false.", "rev-vdW-DF2": 398.0, "r²SCAN+rVV10": 423.0, "optB88-vdW": 373.0}, {"member": "RhCp(CO)2", "note": "With shared crowding, 598 K. The cycles already deposit from 373 K in optB88-vdW (solid C), and only the favouring of that solid keeps this from counting. How much of it would form wasn't calculated. At 350 °C rev-vdW-DF2 favours solid C after RhCp(CO)2, by 1.09 eV an atom. The model keeps such atoms on top, for another dose to remove, so a real film may be less pure, or that solid. The precursor's carbon has no sink in the model's main runs, so any that stays shuts the face, and limits the growth by assumption. A lack of deposition by the precursor alone, or a window's upper end, is therefore no sign that it's stable. In the other limit, if its carbon can also become graphite with no barrier, which may be too easy, the precursor alone first goes on depositing at 400 °C in rev-vdW-DF2. Only bare C atoms and chains become graphite, so any other fragments can jam the face, and delay that by over 100 K. ", "rev-vdW-DF2": 373.0, "r²SCAN+rVV10": 423.0, "optB88-vdW": 598.0, "RPBE": 348.0}, {"member": "RhF6", "note": "Perhaps lower in rev-vdW-DF2 and optB88-vdW. With shared crowding, 373 K. At 275 °C rev-vdW-DF2 favours solid RhF3 after RhF6, by 0.70 eV an atom. The model keeps such atoms on top, for another dose to remove, so a real film may be less pure, or that solid. That rate is an upper bound, and the pressure can be several powers of ten off, so any etching, onset or end of growth there is unsure. Up to 400 °C the film is etched as RhF5 in only some functionals (400 °C in RPBE), so that may be their error. Up to 400 °C the film is etched as RhF4 in only some functionals (350 to 375 °C in RPBE), so that may be their error. Near or below the simulated amounts of F*, DFT's layers rebuild the face or react, so their saturation is unsure, and a real face may go on reacting.", "r²SCAN+rVV10": 348.0, "RPBE": 548.0}, {"member": "RhH(CO)4", "note": "Perhaps lower in rev-vdW-DF2, optB88-vdW and RPBE. The precursor's carbon has no sink in the model's main runs, so any that stays shuts the face, and limits the growth by assumption. A lack of deposition by the precursor alone, or a window's upper end, is therefore no sign that it's stable. In the other limit, if its carbon can also become graphite with no barrier, which may be too easy, the precursor alone first goes on depositing at 75 °C in rev-vdW-DF2. Only bare C atoms and chains become graphite, so any other fragments can jam the face, and delay that by over 100 K. Growth counts as self-limited at 100 °C in r²SCAN+rVV10, though it's unlimited at a lower temperature. Only thresholds tell the two apart, so it may still rise in step with the dose.", "r²SCAN+rVV10": 348.0}, {"member": "RhH(PF3)4", "note": "None up to 923 K in rev-vdW-DF2, optB88-vdW and RPBE. Perhaps lower in r²SCAN+rVV10. How much of it would form wasn't calculated. "}, {"member": "[RhCl(CO)2]2", "note": "With shared crowding, 398 K. The precursor's carbon has no sink in the model's main runs, so any that stays shuts the face, and limits the growth by assumption. A lack of deposition by the precursor alone, or a window's upper end, is therefore no sign that it's stable. In the other limit, if its carbon can also become graphite with no barrier, which may be too easy, the precursor alone first goes on depositing at 250 °C in rev-vdW-DF2. Only bare C atoms and chains become graphite, so any other fragments can jam the face, and delay that by over 100 K. RhCl3 (which is assumed to be as volatile as RhI3) leaves as fast as its vapour pressure in the model allows at 475 to 650 °C in rev-vdW-DF2; 550 to 650 °C in r²SCAN+rVV10; 525 to 650 °C in optB88-vdW. That rate is an upper bound, and the pressure can be several powers of ten off, so any etching, onset or end of growth there is unsure.", "rev-vdW-DF2": 373.0, "r²SCAN+rVV10": 423.0, "optB88-vdW": 373.0, "RPBE": 348.0}, {"member": "[RhCl(PF3)2]2", "note": "Perhaps lower in RPBE. RhCl3 (which is assumed to be as volatile as RhI3) leaves as fast as its vapour pressure in the model allows at 550 to 625 °C in r²SCAN+rVV10; 525 °C in optB88-vdW. That rate is an upper bound, and the pressure can be several powers of ten off, so any etching, onset or end of growth there is unsure.", "rev-vdW-DF2": 373.0, "r²SCAN+rVV10": 398.0, "optB88-vdW": 373.0}]}, {"quantity": "the lowest temperature at which the precursor by itself goes on depositing its metal, or a carbide, nitride, oxide or phosphide of it, in K", "methods_and_checks": ["Our own mean-field simulations of thermal ALD on one face of the film, every 25 °C from 50 to 650 °C, with rate constants from plane-wave DFT: rev-vdW-DF2's structures and vibrations, and each functional's single points. Doses are 10 Pa of the precursor for 2 s and 100 Pa of each co-reactant for 10 s. optB88-vdW is close kin to rev-vdW-DF2, and RPBE has no dispersion, which can give a molecule a false barrier to landing. The model has only the film's own surface and buries free carbon only where a quantity says so, so it can miss the decomposition that ends a real window. It assumes that by-products never return, so that an uphill cycle can run, that a dose of Si or B limits itself, and that just one layer of a compound film can react in a cycle, and mixes freely. It also assumes that H and a co-reactant's own species don't crowd the precursor's, though in DFT's layers they do. Many windows rest on that, so a note gives rev-vdW-DF2's value with shared crowding where it differs. Each cycle has its own list of steps, whose choice can change a carbon-bearing precursor's growth hundreds of times, and decide whether there is any. A full layer can jam, since a step's products need their whole size in it, which can give a false lack of growth. Growth can be very sensitive to those sizes: making one residue 7% smaller cut one cycle's a hundredfold, and giving fragments that differ only in H their own sizes, in place of one, moved some onsets by over 200 K, in several functionals alike. Growth counts as the film's where it's near its composition, the precursor doesn't go on depositing with its residues, and no one foreign solid stays favoured, with over one atom a nm² of its foreign elements on the face, through all the doses (in unlimited growth, the precursor's) of the last cycle, or of most of the last ones where they swing. One usually is after some dose, so a real film may be impure. Growth doesn't count as self-limited where a longer dose of the precursor, or of a co-reactant with Al or Zn, was found to raise the deposit steeply, to several layers. All four functionals put every checked deposition from a halide, a carbonyl or RuO4 too far uphill, by about half of its enthalpy's mean size, so a lack of growth, or etching, may be false even where they agree. This model missed our pass mark against published processes (70% of each outcome right, and temperatures within 50 K, better than guessing their median and 75% in order). So did an earlier version, whose cases guided its changes. It ran at its own doses, on flat faces, and is fitted to no case, but wasn't built blind to any. Growth counted, self-limited or not, at any temperature that the paper tried, unless one foreign solid stayed favoured. The figures are rev-vdW-DF2's. Its new cases are too few for a pass. Of 6 processes that grew the metal, it grew it in 3, but all of those are just old cases with one more dose. In 6 that grew an oxide or a nitride, it grew no metal, but nothing else either. For 7 precursors, its temperatures of decomposition were a mean 219 K from the published ones (42% of the absolute temperature; +162 K with its sign), or 120 K (23%; +40 K) if their carbon can become graphite, against 85 K for guessing their median. Many of the published ones are only upper bounds, and one is disputed. On the old cases, which are no test of the changes, it grew the metal in 19 of the 24 that did (RPBE in 4, and rev-vdW-DF2 in 2 if every adsorbate crowds every other), and wrongly in 3 of the 11 that didn't. It was off by 78 K (16%; +58 K) in 18 lowest reported temperatures of growth, against 47 K for guessing, and by 267 K (50%; +255 K) in 8 of decomposition, or 126 K (24%; +37 K) with graphite, against 86 K. Temperatures outside 50 to 650 °C count as those ends, and without graphite 9 of the 15 precursors didn't decompose below 650 °C. Most of the processes that grew the metal burn the ligands of Ru, Rh or Ir, and none confirms the model's growth from a chloride, or of a silicide or an aluminide. The model also missed our pass mark on published processes for Co, Cu, Ni, Pt, W and four nitrides, with no silicide or aluminide among them. They were listed beforehand, but the model was then changed after runs on closely related cycles, and a few weren't calculated. In rev-vdW-DF2 it grew the metal in 13 of 15 that did (7 if every adsorbate crowds every other, and 4 in RPBE), though two of those were only a Cu precursor's own decomposition. The count stayed at 13 until more of nitrogen's steps were added, which made it 14, but that came after these results had been seen, so the gain is no test. It grew the metal in just 2 of 12 more that had been set aside as poorer tests. It grew a conducting nitride in 2 of 10 that did, and only from 450 °C. Of 28 that gave an oxide, another nitride or nothing, it wrongly grew the conductor in 11 (4 with that crowding), and nothing in 14. With O₂ or O₃ as the only co-reactant, all 12 processes of Co, Cu, Ni and W really gave oxides, but it gave the metal in 7. It was off by a mean 122 K (23% of the absolute temperature; +89 K with its sign) in 11 lowest reported temperatures of growth, most of all on the nitrides, against 79 K for guessing their median. In 11 temperatures of decomposition, many only bounds and none on Cu or Ni, it was off by 264 K (51%; +264 K), or 135 K (26%; +84 K) with graphite, against 66 K. Those figures count as 650 °C the 2 that didn't grow below that, and the 7 that didn't decompose (1 with graphite)."], "members": [{"member": "Rh(C2H4)2(acac)", "note": "No temperature can be given in rev-vdW-DF2, r²SCAN+rVV10, optB88-vdW and RPBE. The precursor's carbon has no sink in the model's main runs, so any that stays shuts the face, and limits the growth by assumption. A lack of deposition by the precursor alone, or a window's upper end, is therefore no sign that it's stable. Only bare C atoms and chains become graphite, so any other fragments can jam the face, and delay that by over 100 K."}, {"member": "Rh(C2H4)2Cp", "note": "No temperature can be given in rev-vdW-DF2, r²SCAN+rVV10, optB88-vdW and RPBE. The precursor's carbon has no sink in the model's main runs, so any that stays shuts the face, and limits the growth by assumption. A lack of deposition by the precursor alone, or a window's upper end, is therefore no sign that it's stable. In the other limit, if its carbon can also become graphite with no barrier, which may be too easy, the precursor alone first goes on depositing at 350 °C in rev-vdW-DF2. Only bare C atoms and chains become graphite, so any other fragments can jam the face, and delay that by over 100 K."}, {"member": "Rh(CH2CHCH2)(CO)2", "note": "With shared crowding, 473 K. The precursor's carbon has no sink in the model's main runs, so any that stays shuts the face, and limits the growth by assumption. A lack of deposition by the precursor alone, or a window's upper end, is therefore no sign that it's stable. In the other limit, if its carbon can also become graphite with no barrier, which may be too easy, the precursor alone first goes on depositing at 200 °C in rev-vdW-DF2. Only bare C atoms and chains become graphite, so any other fragments can jam the face, and delay that by over 100 K.", "rev-vdW-DF2": 498.0, "r²SCAN+rVV10": 498.0, "optB88-vdW": 473.0, "RPBE": 473.0}, {"member": "Rh(CH2CHCH2)3", "note": "No temperature can be given in RPBE. With shared crowding, 698 K. As the precursor lands, a ligand already lets go of much of its hold on the metal, so its binding includes that, and its first barriers aren't those of the whole molecule. Whether a search finds such a form is partly chance, and can make similar precursors' binding differ by over 2 eV. The precursor's carbon has no sink in the model's main runs, so any that stays shuts the face, and limits the growth by assumption. A lack of deposition by the precursor alone, or a window's upper end, is therefore no sign that it's stable. In the other limit, if its carbon can also become graphite with no barrier, which may be too easy, the precursor alone first goes on depositing at 175 °C in rev-vdW-DF2. Only bare C atoms and chains become graphite, so any other fragments can jam the face, and delay that by over 100 K.", "rev-vdW-DF2": 673.0, "r²SCAN+rVV10": 698.0, "optB88-vdW": 573.0}, {"member": "Rh(CH2CHCHCH2)Cp", "note": "No temperature can be given in RPBE. As the precursor lands, a ligand already lets go of much of its hold on the metal, so its binding includes that, and its first barriers aren't those of the whole molecule. Whether a search finds such a form is partly chance, and can make similar precursors' binding differ by over 2 eV. The precursor's carbon has no sink in the model's main runs, so any that stays shuts the face, and limits the growth by assumption. A lack of deposition by the precursor alone, or a window's upper end, is therefore no sign that it's stable. In the other limit, if its carbon can also become graphite with no barrier, which may be too easy, the precursor alone first goes on depositing at 450 °C in rev-vdW-DF2. Only bare C atoms and chains become graphite, so any other fragments can jam the face, and delay that by over 100 K.", "rev-vdW-DF2": 823.0, "r²SCAN+rVV10": 848.0, "optB88-vdW": 798.0}, {"member": "Rh(EtCp)(CO)2", "note": "With shared crowding, 673 K. The precursor's carbon has no sink in the model's main runs, so any that stays shuts the face, and limits the growth by assumption. A lack of deposition by the precursor alone, or a window's upper end, is therefore no sign that it's stable. In the other limit, if its carbon can also become graphite with no barrier, which may be too easy, the precursor alone first goes on depositing at 325 °C in rev-vdW-DF2. Only bare C atoms and chains become graphite, so any other fragments can jam the face, and delay that by over 100 K.", "rev-vdW-DF2": 773.0, "r²SCAN+rVV10": 823.0, "optB88-vdW": 673.0, "RPBE": 348.0}, {"member": "Rh(EtCp)(chd)", "note": "No temperature can be given in rev-vdW-DF2, r²SCAN+rVV10, optB88-vdW and RPBE. The precursor's carbon has no sink in the model's main runs, so any that stays shuts the face, and limits the growth by assumption. A lack of deposition by the precursor alone, or a window's upper end, is therefore no sign that it's stable. In the other limit, if its carbon can also become graphite with no barrier, which may be too easy, the precursor alone first goes on depositing at 325 °C in rev-vdW-DF2. Only bare C atoms and chains become graphite, so any other fragments can jam the face, and delay that by over 100 K."}, {"member": "Rh(EtCp)(cod)", "note": "No temperature can be given in rev-vdW-DF2, r²SCAN+rVV10, optB88-vdW and RPBE. The precursor's carbon has no sink in the model's main runs, so any that stays shuts the face, and limits the growth by assumption. A lack of deposition by the precursor alone, or a window's upper end, is therefore no sign that it's stable. In the other limit, if its carbon can also become graphite with no barrier, which may be too easy, the precursor alone first goes on depositing at 325 °C in rev-vdW-DF2. Only bare C atoms and chains become graphite, so any other fragments can jam the face, and delay that by over 100 K."}, {"member": "Rh(Me-amd)(CO)2", "note": "That run has only the shared steps, and may crowd the precursor's own O, N or Si differently, so either result may be false. The precursor's carbon has no sink in the model's main runs, so any that stays shuts the face, and limits the growth by assumption. A lack of deposition by the precursor alone, or a window's upper end, is therefore no sign that it's stable. In the other limit, if its carbon can also become graphite with no barrier, which may be too easy, the precursor alone first goes on depositing at 275 °C in rev-vdW-DF2. Only bare C atoms and chains become graphite, so any other fragments can jam the face, and delay that by over 100 K.", "rev-vdW-DF2": 548.0, "r²SCAN+rVV10": 573.0, "optB88-vdW": 548.0, "RPBE": 373.0}, {"member": "Rh(MeCp)(chd)", "note": "No temperature can be given in rev-vdW-DF2, r²SCAN+rVV10 and RPBE. The precursor's carbon has no sink in the model's main runs, so any that stays shuts the face, and limits the growth by assumption. A lack of deposition by the precursor alone, or a window's upper end, is therefore no sign that it's stable. In the other limit, if its carbon can also become graphite with no barrier, which may be too easy, the precursor alone first goes on depositing at 375 °C in rev-vdW-DF2. Only bare C atoms and chains become graphite, so any other fragments can jam the face, and delay that by over 100 K.", "optB88-vdW": 848.0}, {"member": "Rh(acac)(CO)2", "note": "No temperature can be given in RPBE. The precursor's carbon has no sink in the model's main runs, so any that stays shuts the face, and limits the growth by assumption. A lack of deposition by the precursor alone, or a window's upper end, is therefore no sign that it's stable. Only bare C atoms and chains become graphite, so any other fragments can jam the face, and delay that by over 100 K.", "rev-vdW-DF2": 523.0, "r²SCAN+rVV10": 548.0, "optB88-vdW": 473.0}, {"member": "Rh(acac)(cod)", "note": "No temperature can be given in rev-vdW-DF2, r²SCAN+rVV10, optB88-vdW and RPBE. The precursor's carbon has no sink in the model's main runs, so any that stays shuts the face, and limits the growth by assumption. A lack of deposition by the precursor alone, or a window's upper end, is therefore no sign that it's stable. In the other limit, if its carbon can also become graphite with no barrier, which may be too easy, the precursor alone first goes on depositing at 375 °C in rev-vdW-DF2. Only bare C atoms and chains become graphite, so any other fragments can jam the face, and delay that by over 100 K."}, {"member": "Rh(acac)3", "note": "No temperature can be given in rev-vdW-DF2, r²SCAN+rVV10, optB88-vdW and RPBE. The precursor's carbon has no sink in the model's main runs, so any that stays shuts the face, and limits the growth by assumption. A lack of deposition by the precursor alone, or a window's upper end, is therefore no sign that it's stable. In the other limit, if its carbon can also become graphite with no barrier, which may be too easy, the precursor alone first goes on depositing at 225 °C in rev-vdW-DF2. Only bare C atoms and chains become graphite, so any other fragments can jam the face, and delay that by over 100 K."}, {"member": "Rh(cod)Cp", "note": "No temperature can be given in rev-vdW-DF2, r²SCAN+rVV10, optB88-vdW and RPBE. The precursor's carbon has no sink in the model's main runs, so any that stays shuts the face, and limits the growth by assumption. A lack of deposition by the precursor alone, or a window's upper end, is therefore no sign that it's stable. In the other limit, if its carbon can also become graphite with no barrier, which may be too easy, the precursor alone first goes on depositing at 375 °C in rev-vdW-DF2. Only bare C atoms and chains become graphite, so any other fragments can jam the face, and delay that by over 100 K."}, {"member": "Rh(hfac)(CO)2", "note": "No temperature can be given in rev-vdW-DF2, r²SCAN+rVV10, optB88-vdW and RPBE. The precursor's carbon has no sink in the model's main runs, so any that stays shuts the face, and limits the growth by assumption. A lack of deposition by the precursor alone, or a window's upper end, is therefore no sign that it's stable. In the other limit, if its carbon can also become graphite with no barrier, which may be too easy, the precursor alone still stops up to 650 °C in rev-vdW-DF2. Other residues, or fragments that don't reach bare C, can still shut the face, so that is no sign of stability either."}, {"member": "RhCl3", "note": "In rev-vdW-DF2, if it is as volatile as RhI3, RhCl3's dose is over 10,000 times its vapour pressure at 50 to 575 °C, so it would probably just condense there. The model doesn't let it, so any growth there may be false.", "rev-vdW-DF2": 523.0, "r²SCAN+rVV10": 573.0, "optB88-vdW": 523.0, "RPBE": 423.0}, {"member": "RhCp(CO)2", "note": "No temperature can be given in rev-vdW-DF2, r²SCAN+rVV10, optB88-vdW and RPBE. The precursor's carbon has no sink in the model's main runs, so any that stays shuts the face, and limits the growth by assumption. A lack of deposition by the precursor alone, or a window's upper end, is therefore no sign that it's stable. In the other limit, if its carbon can also become graphite with no barrier, which may be too easy, the precursor alone first goes on depositing at 400 °C in rev-vdW-DF2. Only bare C atoms and chains become graphite, so any other fragments can jam the face, and delay that by over 100 K."}, {"member": "RhF6", "note": "None up to 923 K in rev-vdW-DF2, r²SCAN+rVV10, optB88-vdW and RPBE. That rate is an upper bound, and the pressure can be several powers of ten off, so any etching, onset or end of growth there is unsure. Near or below the simulated amounts of F*, DFT's layers rebuild the face or react, so their saturation is unsure, and a real face may go on reacting."}, {"member": "RhH(CO)4", "note": "Perhaps lower in optB88-vdW and RPBE. The precursor's carbon has no sink in the model's main runs, so any that stays shuts the face, and limits the growth by assumption. A lack of deposition by the precursor alone, or a window's upper end, is therefore no sign that it's stable. In the other limit, if its carbon can also become graphite with no barrier, which may be too easy, the precursor alone first goes on depositing at 75 °C in rev-vdW-DF2. Only bare C atoms and chains become graphite, so any other fragments can jam the face, and delay that by over 100 K.", "rev-vdW-DF2": 348.0, "r²SCAN+rVV10": 373.0}, {"member": "RhH(PF3)4", "note": "None up to 923 K in RPBE. Perhaps lower in rev-vdW-DF2, r²SCAN+rVV10 and optB88-vdW."}, {"member": "[RhCl(CO)2]2", "note": "The precursor's carbon has no sink in the model's main runs, so any that stays shuts the face, and limits the growth by assumption. A lack of deposition by the precursor alone, or a window's upper end, is therefore no sign that it's stable. In the other limit, if its carbon can also become graphite with no barrier, which may be too easy, the precursor alone first goes on depositing at 250 °C in rev-vdW-DF2. Only bare C atoms and chains become graphite, so any other fragments can jam the face, and delay that by over 100 K. RhCl3 (which is assumed to be as volatile as RhI3) leaves as fast as its vapour pressure in the model allows at 475 to 650 °C in rev-vdW-DF2; 550 to 650 °C in r²SCAN+rVV10; 525 to 650 °C in optB88-vdW. That rate is an upper bound, and the pressure can be several powers of ten off, so any etching, onset or end of growth there is unsure.", "rev-vdW-DF2": 523.0, "r²SCAN+rVV10": 573.0, "optB88-vdW": 523.0, "RPBE": 423.0}, {"member": "[RhCl(PF3)2]2", "note": "RhCl3 (which is assumed to be as volatile as RhI3) leaves as fast as its vapour pressure in the model allows at 550 to 625 °C in r²SCAN+rVV10; 525 °C in optB88-vdW. That rate is an upper bound, and the pressure can be several powers of ten off, so any etching, onset or end of growth there is unsure.", "rev-vdW-DF2": 648.0, "r²SCAN+rVV10": 698.0, "optB88-vdW": 623.0, "RPBE": 548.0}]}, {"quantity": "the lowest temperature at which one dose of the precursor by itself leaves a C atom a nm² in broken ligands, in K", "methods_and_checks": ["Our own mean-field simulations of thermal ALD on one face of the film, every 25 °C from 50 to 650 °C, with rate constants from plane-wave DFT: rev-vdW-DF2's structures and vibrations, and each functional's single points. Doses are 10 Pa of the precursor for 2 s and 100 Pa of each co-reactant for 10 s. optB88-vdW is close kin to rev-vdW-DF2, and RPBE has no dispersion, which can give a molecule a false barrier to landing. The model has only the film's own surface and buries free carbon only where a quantity says so, so it can miss the decomposition that ends a real window. It assumes that by-products never return, so that an uphill cycle can run, that a dose of Si or B limits itself, and that just one layer of a compound film can react in a cycle, and mixes freely. It also assumes that H and a co-reactant's own species don't crowd the precursor's, though in DFT's layers they do. Many windows rest on that, so a note gives rev-vdW-DF2's value with shared crowding where it differs. Each cycle has its own list of steps, whose choice can change a carbon-bearing precursor's growth hundreds of times, and decide whether there is any. A full layer can jam, since a step's products need their whole size in it, which can give a false lack of growth. Growth can be very sensitive to those sizes: making one residue 7% smaller cut one cycle's a hundredfold, and giving fragments that differ only in H their own sizes, in place of one, moved some onsets by over 200 K, in several functionals alike. Growth counts as the film's where it's near its composition, the precursor doesn't go on depositing with its residues, and no one foreign solid stays favoured, with over one atom a nm² of its foreign elements on the face, through all the doses (in unlimited growth, the precursor's) of the last cycle, or of most of the last ones where they swing. One usually is after some dose, so a real film may be impure. Growth doesn't count as self-limited where a longer dose of the precursor, or of a co-reactant with Al or Zn, was found to raise the deposit steeply, to several layers. All four functionals put every checked deposition from a halide, a carbonyl or RuO4 too far uphill, by about half of its enthalpy's mean size, so a lack of growth, or etching, may be false even where they agree. This model missed our pass mark against published processes (70% of each outcome right, and temperatures within 50 K, better than guessing their median and 75% in order). So did an earlier version, whose cases guided its changes. It ran at its own doses, on flat faces, and is fitted to no case, but wasn't built blind to any. Growth counted, self-limited or not, at any temperature that the paper tried, unless one foreign solid stayed favoured. The figures are rev-vdW-DF2's. Its new cases are too few for a pass. Of 6 processes that grew the metal, it grew it in 3, but all of those are just old cases with one more dose. In 6 that grew an oxide or a nitride, it grew no metal, but nothing else either. For 7 precursors, its temperatures of decomposition were a mean 219 K from the published ones (42% of the absolute temperature; +162 K with its sign), or 120 K (23%; +40 K) if their carbon can become graphite, against 85 K for guessing their median. Many of the published ones are only upper bounds, and one is disputed. On the old cases, which are no test of the changes, it grew the metal in 19 of the 24 that did (RPBE in 4, and rev-vdW-DF2 in 2 if every adsorbate crowds every other), and wrongly in 3 of the 11 that didn't. It was off by 78 K (16%; +58 K) in 18 lowest reported temperatures of growth, against 47 K for guessing, and by 267 K (50%; +255 K) in 8 of decomposition, or 126 K (24%; +37 K) with graphite, against 86 K. Temperatures outside 50 to 650 °C count as those ends, and without graphite 9 of the 15 precursors didn't decompose below 650 °C. Most of the processes that grew the metal burn the ligands of Ru, Rh or Ir, and none confirms the model's growth from a chloride, or of a silicide or an aluminide. The model also missed our pass mark on published processes for Co, Cu, Ni, Pt, W and four nitrides, with no silicide or aluminide among them. They were listed beforehand, but the model was then changed after runs on closely related cycles, and a few weren't calculated. In rev-vdW-DF2 it grew the metal in 13 of 15 that did (7 if every adsorbate crowds every other, and 4 in RPBE), though two of those were only a Cu precursor's own decomposition. The count stayed at 13 until more of nitrogen's steps were added, which made it 14, but that came after these results had been seen, so the gain is no test. It grew the metal in just 2 of 12 more that had been set aside as poorer tests. It grew a conducting nitride in 2 of 10 that did, and only from 450 °C. Of 28 that gave an oxide, another nitride or nothing, it wrongly grew the conductor in 11 (4 with that crowding), and nothing in 14. With O₂ or O₃ as the only co-reactant, all 12 processes of Co, Cu, Ni and W really gave oxides, but it gave the metal in 7. It was off by a mean 122 K (23% of the absolute temperature; +89 K with its sign) in 11 lowest reported temperatures of growth, most of all on the nitrides, against 79 K for guessing their median. In 11 temperatures of decomposition, many only bounds and none on Cu or Ni, it was off by 264 K (51%; +264 K), or 135 K (26%; +84 K) with graphite, against 66 K. Those figures count as 650 °C the 2 that didn't grow below that, and the 7 that didn't decompose (1 with graphite)."], "members": [{"member": "Rh(C2H4)2(acac)", "note": "None up to 923 K in RPBE. Perhaps lower in rev-vdW-DF2, r²SCAN+rVV10 and optB88-vdW. The precursor's carbon has no sink in the model's main runs, so any that stays shuts the face, and limits the growth by assumption. A lack of deposition by the precursor alone, or a window's upper end, is therefore no sign that it's stable. Only bare C atoms and chains become graphite, so any other fragments can jam the face, and delay that by over 100 K."}, {"member": "Rh(C2H4)2Cp", "note": "None up to 923 K in RPBE. Perhaps lower in rev-vdW-DF2, r²SCAN+rVV10 and optB88-vdW. The precursor's carbon has no sink in the model's main runs, so any that stays shuts the face, and limits the growth by assumption. A lack of deposition by the precursor alone, or a window's upper end, is therefore no sign that it's stable. In the other limit, if its carbon can also become graphite with no barrier, which may be too easy, the precursor alone first goes on depositing at 350 °C in rev-vdW-DF2. Only bare C atoms and chains become graphite, so any other fragments can jam the face, and delay that by over 100 K."}, {"member": "Rh(CH2CHCH2)(CO)2", "note": "Perhaps lower in rev-vdW-DF2, r²SCAN+rVV10, optB88-vdW and RPBE. The precursor's carbon has no sink in the model's main runs, so any that stays shuts the face, and limits the growth by assumption. A lack of deposition by the precursor alone, or a window's upper end, is therefore no sign that it's stable. In the other limit, if its carbon can also become graphite with no barrier, which may be too easy, the precursor alone first goes on depositing at 200 °C in rev-vdW-DF2. Only bare C atoms and chains become graphite, so any other fragments can jam the face, and delay that by over 100 K."}, {"member": "Rh(CH2CHCH2)3", "note": "Perhaps lower in rev-vdW-DF2, r²SCAN+rVV10, optB88-vdW and RPBE. As the precursor lands, a ligand already lets go of much of its hold on the metal, so its binding includes that, and its first barriers aren't those of the whole molecule. Whether a search finds such a form is partly chance, and can make similar precursors' binding differ by over 2 eV. The precursor's carbon has no sink in the model's main runs, so any that stays shuts the face, and limits the growth by assumption. A lack of deposition by the precursor alone, or a window's upper end, is therefore no sign that it's stable. In the other limit, if its carbon can also become graphite with no barrier, which may be too easy, the precursor alone first goes on depositing at 175 °C in rev-vdW-DF2. Only bare C atoms and chains become graphite, so any other fragments can jam the face, and delay that by over 100 K."}, {"member": "Rh(CH2CHCHCH2)Cp", "note": "Perhaps lower in rev-vdW-DF2, r²SCAN+rVV10, optB88-vdW and RPBE. As the precursor lands, a ligand already lets go of much of its hold on the metal, so its binding includes that, and its first barriers aren't those of the whole molecule. Whether a search finds such a form is partly chance, and can make similar precursors' binding differ by over 2 eV. The precursor's carbon has no sink in the model's main runs, so any that stays shuts the face, and limits the growth by assumption. A lack of deposition by the precursor alone, or a window's upper end, is therefore no sign that it's stable. In the other limit, if its carbon can also become graphite with no barrier, which may be too easy, the precursor alone first goes on depositing at 450 °C in rev-vdW-DF2. Only bare C atoms and chains become graphite, so any other fragments can jam the face, and delay that by over 100 K."}, {"member": "Rh(EtCp)(CO)2", "note": "Perhaps lower in rev-vdW-DF2, r²SCAN+rVV10, optB88-vdW and RPBE. The precursor's carbon has no sink in the model's main runs, so any that stays shuts the face, and limits the growth by assumption. A lack of deposition by the precursor alone, or a window's upper end, is therefore no sign that it's stable. In the other limit, if its carbon can also become graphite with no barrier, which may be too easy, the precursor alone first goes on depositing at 325 °C in rev-vdW-DF2. Only bare C atoms and chains become graphite, so any other fragments can jam the face, and delay that by over 100 K."}, {"member": "Rh(EtCp)(chd)", "note": "None up to 923 K in RPBE. Perhaps lower in rev-vdW-DF2, r²SCAN+rVV10 and optB88-vdW. The precursor's carbon has no sink in the model's main runs, so any that stays shuts the face, and limits the growth by assumption. A lack of deposition by the precursor alone, or a window's upper end, is therefore no sign that it's stable. In the other limit, if its carbon can also become graphite with no barrier, which may be too easy, the precursor alone first goes on depositing at 325 °C in rev-vdW-DF2. Only bare C atoms and chains become graphite, so any other fragments can jam the face, and delay that by over 100 K."}, {"member": "Rh(EtCp)(cod)", "note": "None up to 923 K in RPBE. Perhaps lower in rev-vdW-DF2, r²SCAN+rVV10 and optB88-vdW. The precursor's carbon has no sink in the model's main runs, so any that stays shuts the face, and limits the growth by assumption. A lack of deposition by the precursor alone, or a window's upper end, is therefore no sign that it's stable. In the other limit, if its carbon can also become graphite with no barrier, which may be too easy, the precursor alone first goes on depositing at 325 °C in rev-vdW-DF2. Only bare C atoms and chains become graphite, so any other fragments can jam the face, and delay that by over 100 K."}, {"member": "Rh(Me-amd)(CO)2", "note": "Perhaps lower in rev-vdW-DF2, r²SCAN+rVV10, optB88-vdW and RPBE. That run has only the shared steps, and may crowd the precursor's own O, N or Si differently, so either result may be false. The precursor's carbon has no sink in the model's main runs, so any that stays shuts the face, and limits the growth by assumption. A lack of deposition by the precursor alone, or a window's upper end, is therefore no sign that it's stable. In the other limit, if its carbon can also become graphite with no barrier, which may be too easy, the precursor alone first goes on depositing at 275 °C in rev-vdW-DF2. Only bare C atoms and chains become graphite, so any other fragments can jam the face, and delay that by over 100 K."}, {"member": "Rh(MeCp)(chd)", "note": "None up to 923 K in RPBE. Perhaps lower in rev-vdW-DF2, r²SCAN+rVV10 and optB88-vdW. The precursor's carbon has no sink in the model's main runs, so any that stays shuts the face, and limits the growth by assumption. A lack of deposition by the precursor alone, or a window's upper end, is therefore no sign that it's stable. In the other limit, if its carbon can also become graphite with no barrier, which may be too easy, the precursor alone first goes on depositing at 375 °C in rev-vdW-DF2. Only bare C atoms and chains become graphite, so any other fragments can jam the face, and delay that by over 100 K."}, {"member": "Rh(acac)(CO)2", "note": "Perhaps lower in rev-vdW-DF2, r²SCAN+rVV10, optB88-vdW and RPBE. The precursor's carbon has no sink in the model's main runs, so any that stays shuts the face, and limits the growth by assumption. A lack of deposition by the precursor alone, or a window's upper end, is therefore no sign that it's stable. Only bare C atoms and chains become graphite, so any other fragments can jam the face, and delay that by over 100 K."}, {"member": "Rh(acac)(cod)", "note": "None up to 923 K in RPBE. Perhaps lower in rev-vdW-DF2, r²SCAN+rVV10 and optB88-vdW. The precursor's carbon has no sink in the model's main runs, so any that stays shuts the face, and limits the growth by assumption. A lack of deposition by the precursor alone, or a window's upper end, is therefore no sign that it's stable. In the other limit, if its carbon can also become graphite with no barrier, which may be too easy, the precursor alone first goes on depositing at 375 °C in rev-vdW-DF2. Only bare C atoms and chains become graphite, so any other fragments can jam the face, and delay that by over 100 K."}, {"member": "Rh(acac)3", "note": "None up to 923 K in RPBE. Perhaps lower in rev-vdW-DF2, r²SCAN+rVV10 and optB88-vdW. The precursor's carbon has no sink in the model's main runs, so any that stays shuts the face, and limits the growth by assumption. A lack of deposition by the precursor alone, or a window's upper end, is therefore no sign that it's stable. In the other limit, if its carbon can also become graphite with no barrier, which may be too easy, the precursor alone first goes on depositing at 225 °C in rev-vdW-DF2. Only bare C atoms and chains become graphite, so any other fragments can jam the face, and delay that by over 100 K."}, {"member": "Rh(cod)Cp", "note": "None up to 923 K in RPBE. Perhaps lower in rev-vdW-DF2, r²SCAN+rVV10 and optB88-vdW. The precursor's carbon has no sink in the model's main runs, so any that stays shuts the face, and limits the growth by assumption. A lack of deposition by the precursor alone, or a window's upper end, is therefore no sign that it's stable. In the other limit, if its carbon can also become graphite with no barrier, which may be too easy, the precursor alone first goes on depositing at 375 °C in rev-vdW-DF2. Only bare C atoms and chains become graphite, so any other fragments can jam the face, and delay that by over 100 K."}, {"member": "Rh(hfac)(CO)2", "note": "Perhaps lower in rev-vdW-DF2 and optB88-vdW. The precursor's carbon has no sink in the model's main runs, so any that stays shuts the face, and limits the growth by assumption. A lack of deposition by the precursor alone, or a window's upper end, is therefore no sign that it's stable. In the other limit, if its carbon can also become graphite with no barrier, which may be too easy, the precursor alone still stops up to 650 °C in rev-vdW-DF2. Other residues, or fragments that don't reach bare C, can still shut the face, so that is no sign of stability either.", "r²SCAN+rVV10": 348.0, "RPBE": 498.0}, {"member": "RhCp(CO)2", "note": "With shared crowding, 373 K. The precursor's carbon has no sink in the model's main runs, so any that stays shuts the face, and limits the growth by assumption. A lack of deposition by the precursor alone, or a window's upper end, is therefore no sign that it's stable. In the other limit, if its carbon can also become graphite with no barrier, which may be too easy, the precursor alone first goes on depositing at 400 °C in rev-vdW-DF2. Only bare C atoms and chains become graphite, so any other fragments can jam the face, and delay that by over 100 K.", "rev-vdW-DF2": 348.0, "r²SCAN+rVV10": 348.0, "optB88-vdW": 373.0, "RPBE": 373.0}, {"member": "RhH(CO)4", "note": "None up to 923 K in rev-vdW-DF2, r²SCAN+rVV10, optB88-vdW and RPBE. The precursor's carbon has no sink in the model's main runs, so any that stays shuts the face, and limits the growth by assumption. A lack of deposition by the precursor alone, or a window's upper end, is therefore no sign that it's stable. In the other limit, if its carbon can also become graphite with no barrier, which may be too easy, the precursor alone first goes on depositing at 75 °C in rev-vdW-DF2. Only bare C atoms and chains become graphite, so any other fragments can jam the face, and delay that by over 100 K."}, {"member": "[RhCl(CO)2]2", "note": "None up to 923 K in rev-vdW-DF2, r²SCAN+rVV10, optB88-vdW and RPBE. The precursor's carbon has no sink in the model's main runs, so any that stays shuts the face, and limits the growth by assumption. A lack of deposition by the precursor alone, or a window's upper end, is therefore no sign that it's stable. In the other limit, if its carbon can also become graphite with no barrier, which may be too easy, the precursor alone first goes on depositing at 250 °C in rev-vdW-DF2. Only bare C atoms and chains become graphite, so any other fragments can jam the face, and delay that by over 100 K. RhCl3 (which is assumed to be as volatile as RhI3) leaves as fast as its vapour pressure in the model allows at 475 to 650 °C in rev-vdW-DF2; 550 to 650 °C in r²SCAN+rVV10; 525 to 650 °C in optB88-vdW. That rate is an upper bound, and the pressure can be several powers of ten off, so any etching, onset or end of growth there is unsure."}]}, {"quantity": "the lowest temperature at which the precursor by itself goes on depositing if its carbon can also become graphite with no barrier, in K", "methods_and_checks": ["Our own mean-field simulations of thermal ALD on one face of the film, every 25 °C from 50 to 650 °C, with rate constants from plane-wave DFT: rev-vdW-DF2's structures and vibrations, and each functional's single points. Doses are 10 Pa of the precursor for 2 s and 100 Pa of each co-reactant for 10 s. optB88-vdW is close kin to rev-vdW-DF2, and RPBE has no dispersion, which can give a molecule a false barrier to landing. The model has only the film's own surface and buries free carbon only where a quantity says so, so it can miss the decomposition that ends a real window. It assumes that by-products never return, so that an uphill cycle can run, that a dose of Si or B limits itself, and that just one layer of a compound film can react in a cycle, and mixes freely. It also assumes that H and a co-reactant's own species don't crowd the precursor's, though in DFT's layers they do. Many windows rest on that, so a note gives rev-vdW-DF2's value with shared crowding where it differs. Each cycle has its own list of steps, whose choice can change a carbon-bearing precursor's growth hundreds of times, and decide whether there is any. A full layer can jam, since a step's products need their whole size in it, which can give a false lack of growth. Growth can be very sensitive to those sizes: making one residue 7% smaller cut one cycle's a hundredfold, and giving fragments that differ only in H their own sizes, in place of one, moved some onsets by over 200 K, in several functionals alike. Growth counts as the film's where it's near its composition, the precursor doesn't go on depositing with its residues, and no one foreign solid stays favoured, with over one atom a nm² of its foreign elements on the face, through all the doses (in unlimited growth, the precursor's) of the last cycle, or of most of the last ones where they swing. One usually is after some dose, so a real film may be impure. Growth doesn't count as self-limited where a longer dose of the precursor, or of a co-reactant with Al or Zn, was found to raise the deposit steeply, to several layers. All four functionals put every checked deposition from a halide, a carbonyl or RuO4 too far uphill, by about half of its enthalpy's mean size, so a lack of growth, or etching, may be false even where they agree. This model missed our pass mark against published processes (70% of each outcome right, and temperatures within 50 K, better than guessing their median and 75% in order). So did an earlier version, whose cases guided its changes. It ran at its own doses, on flat faces, and is fitted to no case, but wasn't built blind to any. Growth counted, self-limited or not, at any temperature that the paper tried, unless one foreign solid stayed favoured. The figures are rev-vdW-DF2's. Its new cases are too few for a pass. Of 6 processes that grew the metal, it grew it in 3, but all of those are just old cases with one more dose. In 6 that grew an oxide or a nitride, it grew no metal, but nothing else either. For 7 precursors, its temperatures of decomposition were a mean 219 K from the published ones (42% of the absolute temperature; +162 K with its sign), or 120 K (23%; +40 K) if their carbon can become graphite, against 85 K for guessing their median. Many of the published ones are only upper bounds, and one is disputed. On the old cases, which are no test of the changes, it grew the metal in 19 of the 24 that did (RPBE in 4, and rev-vdW-DF2 in 2 if every adsorbate crowds every other), and wrongly in 3 of the 11 that didn't. It was off by 78 K (16%; +58 K) in 18 lowest reported temperatures of growth, against 47 K for guessing, and by 267 K (50%; +255 K) in 8 of decomposition, or 126 K (24%; +37 K) with graphite, against 86 K. Temperatures outside 50 to 650 °C count as those ends, and without graphite 9 of the 15 precursors didn't decompose below 650 °C. Most of the processes that grew the metal burn the ligands of Ru, Rh or Ir, and none confirms the model's growth from a chloride, or of a silicide or an aluminide. The model also missed our pass mark on published processes for Co, Cu, Ni, Pt, W and four nitrides, with no silicide or aluminide among them. They were listed beforehand, but the model was then changed after runs on closely related cycles, and a few weren't calculated. In rev-vdW-DF2 it grew the metal in 13 of 15 that did (7 if every adsorbate crowds every other, and 4 in RPBE), though two of those were only a Cu precursor's own decomposition. The count stayed at 13 until more of nitrogen's steps were added, which made it 14, but that came after these results had been seen, so the gain is no test. It grew the metal in just 2 of 12 more that had been set aside as poorer tests. It grew a conducting nitride in 2 of 10 that did, and only from 450 °C. Of 28 that gave an oxide, another nitride or nothing, it wrongly grew the conductor in 11 (4 with that crowding), and nothing in 14. With O₂ or O₃ as the only co-reactant, all 12 processes of Co, Cu, Ni and W really gave oxides, but it gave the metal in 7. It was off by a mean 122 K (23% of the absolute temperature; +89 K with its sign) in 11 lowest reported temperatures of growth, most of all on the nitrides, against 79 K for guessing their median. In 11 temperatures of decomposition, many only bounds and none on Cu or Ni, it was off by 264 K (51%; +264 K), or 135 K (26%; +84 K) with graphite, against 66 K. Those figures count as 650 °C the 2 that didn't grow below that, and the 7 that didn't decompose (1 with graphite)."], "members": [{"member": "Rh(C2H4)2(acac)", "note": "No temperature can be given in RPBE. The precursor's carbon has no sink in the model's main runs, so any that stays shuts the face, and limits the growth by assumption. A lack of deposition by the precursor alone, or a window's upper end, is therefore no sign that it's stable. Only bare C atoms and chains become graphite, so any other fragments can jam the face, and delay that by over 100 K.", "rev-vdW-DF2": 423.0, "r²SCAN+rVV10": 448.0, "optB88-vdW": 423.0}, {"member": "Rh(C2H4)2Cp", "note": "No temperature can be given in RPBE. The precursor's carbon has no sink in the model's main runs, so any that stays shuts the face, and limits the growth by assumption. A lack of deposition by the precursor alone, or a window's upper end, is therefore no sign that it's stable. In the other limit, if its carbon can also become graphite with no barrier, which may be too easy, the precursor alone first goes on depositing at 350 °C in rev-vdW-DF2. Only bare C atoms and chains become graphite, so any other fragments can jam the face, and delay that by over 100 K.", "rev-vdW-DF2": 623.0, "r²SCAN+rVV10": 648.0, "optB88-vdW": 648.0}, {"member": "Rh(CH2CHCH2)(CO)2", "note": "The precursor's carbon has no sink in the model's main runs, so any that stays shuts the face, and limits the growth by assumption. A lack of deposition by the precursor alone, or a window's upper end, is therefore no sign that it's stable. In the other limit, if its carbon can also become graphite with no barrier, which may be too easy, the precursor alone first goes on depositing at 200 °C in rev-vdW-DF2. Only bare C atoms and chains become graphite, so any other fragments can jam the face, and delay that by over 100 K.", "rev-vdW-DF2": 473.0, "r²SCAN+rVV10": 498.0, "optB88-vdW": 448.0, "RPBE": 448.0}, {"member": "Rh(CH2CHCH2)3", "note": "As the precursor lands, a ligand already lets go of much of its hold on the metal, so its binding includes that, and its first barriers aren't those of the whole molecule. Whether a search finds such a form is partly chance, and can make similar precursors' binding differ by over 2 eV. The precursor's carbon has no sink in the model's main runs, so any that stays shuts the face, and limits the growth by assumption. A lack of deposition by the precursor alone, or a window's upper end, is therefore no sign that it's stable. In the other limit, if its carbon can also become graphite with no barrier, which may be too easy, the precursor alone first goes on depositing at 175 °C in rev-vdW-DF2. Only bare C atoms and chains become graphite, so any other fragments can jam the face, and delay that by over 100 K.", "rev-vdW-DF2": 448.0, "r²SCAN+rVV10": 473.0, "optB88-vdW": 448.0, "RPBE": 423.0}, {"member": "Rh(CH2CHCHCH2)Cp", "note": "As the precursor lands, a ligand already lets go of much of its hold on the metal, so its binding includes that, and its first barriers aren't those of the whole molecule. Whether a search finds such a form is partly chance, and can make similar precursors' binding differ by over 2 eV. The precursor's carbon has no sink in the model's main runs, so any that stays shuts the face, and limits the growth by assumption. A lack of deposition by the precursor alone, or a window's upper end, is therefore no sign that it's stable. In the other limit, if its carbon can also become graphite with no barrier, which may be too easy, the precursor alone first goes on depositing at 450 °C in rev-vdW-DF2. Only bare C atoms and chains become graphite, so any other fragments can jam the face, and delay that by over 100 K.", "rev-vdW-DF2": 723.0, "r²SCAN+rVV10": 773.0, "optB88-vdW": 723.0, "RPBE": 648.0}, {"member": "Rh(EtCp)(CO)2", "note": "With shared crowding, 498 K. The precursor's carbon has no sink in the model's main runs, so any that stays shuts the face, and limits the growth by assumption. A lack of deposition by the precursor alone, or a window's upper end, is therefore no sign that it's stable. In the other limit, if its carbon can also become graphite with no barrier, which may be too easy, the precursor alone first goes on depositing at 325 °C in rev-vdW-DF2. Only bare C atoms and chains become graphite, so any other fragments can jam the face, and delay that by over 100 K.", "rev-vdW-DF2": 598.0, "r²SCAN+rVV10": 648.0, "optB88-vdW": 498.0, "RPBE": 348.0}, {"member": "Rh(EtCp)(chd)", "note": "No temperature can be given in RPBE. The precursor's carbon has no sink in the model's main runs, so any that stays shuts the face, and limits the growth by assumption. A lack of deposition by the precursor alone, or a window's upper end, is therefore no sign that it's stable. In the other limit, if its carbon can also become graphite with no barrier, which may be too easy, the precursor alone first goes on depositing at 325 °C in rev-vdW-DF2. Only bare C atoms and chains become graphite, so any other fragments can jam the face, and delay that by over 100 K.", "rev-vdW-DF2": 598.0, "r²SCAN+rVV10": 623.0, "optB88-vdW": 598.0}, {"member": "Rh(EtCp)(cod)", "note": "No temperature can be given in RPBE. The precursor's carbon has no sink in the model's main runs, so any that stays shuts the face, and limits the growth by assumption. A lack of deposition by the precursor alone, or a window's upper end, is therefore no sign that it's stable. In the other limit, if its carbon can also become graphite with no barrier, which may be too easy, the precursor alone first goes on depositing at 325 °C in rev-vdW-DF2. Only bare C atoms and chains become graphite, so any other fragments can jam the face, and delay that by over 100 K.", "rev-vdW-DF2": 598.0, "r²SCAN+rVV10": 623.0, "optB88-vdW": 623.0}, {"member": "Rh(Me-amd)(CO)2", "note": "That run has only the shared steps, and may crowd the precursor's own O, N or Si differently, so either result may be false. The precursor's carbon has no sink in the model's main runs, so any that stays shuts the face, and limits the growth by assumption. A lack of deposition by the precursor alone, or a window's upper end, is therefore no sign that it's stable. In the other limit, if its carbon can also become graphite with no barrier, which may be too easy, the precursor alone first goes on depositing at 275 °C in rev-vdW-DF2. Only bare C atoms and chains become graphite, so any other fragments can jam the face, and delay that by over 100 K.", "rev-vdW-DF2": 548.0, "r²SCAN+rVV10": 573.0, "optB88-vdW": 548.0, "RPBE": 373.0}, {"member": "Rh(MeCp)(chd)", "note": "No temperature can be given in RPBE. The precursor's carbon has no sink in the model's main runs, so any that stays shuts the face, and limits the growth by assumption. A lack of deposition by the precursor alone, or a window's upper end, is therefore no sign that it's stable. In the other limit, if its carbon can also become graphite with no barrier, which may be too easy, the precursor alone first goes on depositing at 375 °C in rev-vdW-DF2. Only bare C atoms and chains become graphite, so any other fragments can jam the face, and delay that by over 100 K.", "rev-vdW-DF2": 648.0, "r²SCAN+rVV10": 673.0, "optB88-vdW": 648.0}, {"member": "Rh(acac)(CO)2", "note": "The precursor's carbon has no sink in the model's main runs, so any that stays shuts the face, and limits the growth by assumption. A lack of deposition by the precursor alone, or a window's upper end, is therefore no sign that it's stable. Only bare C atoms and chains become graphite, so any other fragments can jam the face, and delay that by over 100 K.", "rev-vdW-DF2": 423.0, "r²SCAN+rVV10": 448.0, "optB88-vdW": 423.0, "RPBE": 423.0}, {"member": "Rh(acac)(cod)", "note": "No temperature can be given in RPBE. The precursor's carbon has no sink in the model's main runs, so any that stays shuts the face, and limits the growth by assumption. A lack of deposition by the precursor alone, or a window's upper end, is therefore no sign that it's stable. In the other limit, if its carbon can also become graphite with no barrier, which may be too easy, the precursor alone first goes on depositing at 375 °C in rev-vdW-DF2. Only bare C atoms and chains become graphite, so any other fragments can jam the face, and delay that by over 100 K.", "rev-vdW-DF2": 648.0, "r²SCAN+rVV10": 673.0, "optB88-vdW": 723.0}, {"member": "Rh(acac)3", "note": "No temperature can be given in RPBE. The precursor's carbon has no sink in the model's main runs, so any that stays shuts the face, and limits the growth by assumption. A lack of deposition by the precursor alone, or a window's upper end, is therefore no sign that it's stable. In the other limit, if its carbon can also become graphite with no barrier, which may be too easy, the precursor alone first goes on depositing at 225 °C in rev-vdW-DF2. Only bare C atoms and chains become graphite, so any other fragments can jam the face, and delay that by over 100 K.", "rev-vdW-DF2": 498.0, "r²SCAN+rVV10": 498.0, "optB88-vdW": 473.0}, {"member": "Rh(cod)Cp", "note": "No temperature can be given in RPBE. The precursor's carbon has no sink in the model's main runs, so any that stays shuts the face, and limits the growth by assumption. A lack of deposition by the precursor alone, or a window's upper end, is therefore no sign that it's stable. In the other limit, if its carbon can also become graphite with no barrier, which may be too easy, the precursor alone first goes on depositing at 375 °C in rev-vdW-DF2. Only bare C atoms and chains become graphite, so any other fragments can jam the face, and delay that by over 100 K.", "rev-vdW-DF2": 648.0, "r²SCAN+rVV10": 673.0, "optB88-vdW": 673.0}, {"member": "Rh(hfac)(CO)2", "note": "No temperature can be given in rev-vdW-DF2, r²SCAN+rVV10, optB88-vdW and RPBE. The precursor's carbon has no sink in the model's main runs, so any that stays shuts the face, and limits the growth by assumption. A lack of deposition by the precursor alone, or a window's upper end, is therefore no sign that it's stable. In the other limit, if its carbon can also become graphite with no barrier, which may be too easy, the precursor alone still stops up to 650 °C in rev-vdW-DF2. Other residues, or fragments that don't reach bare C, can still shut the face, so that is no sign of stability either."}, {"member": "RhCp(CO)2", "note": "The precursor's carbon has no sink in the model's main runs, so any that stays shuts the face, and limits the growth by assumption. A lack of deposition by the precursor alone, or a window's upper end, is therefore no sign that it's stable. In the other limit, if its carbon can also become graphite with no barrier, which may be too easy, the precursor alone first goes on depositing at 400 °C in rev-vdW-DF2. Only bare C atoms and chains become graphite, so any other fragments can jam the face, and delay that by over 100 K.", "rev-vdW-DF2": 673.0, "r²SCAN+rVV10": 673.0, "optB88-vdW": 673.0, "RPBE": 598.0}, {"member": "RhH(CO)4", "note": "Perhaps lower in optB88-vdW and RPBE. The precursor's carbon has no sink in the model's main runs, so any that stays shuts the face, and limits the growth by assumption. A lack of deposition by the precursor alone, or a window's upper end, is therefore no sign that it's stable. In the other limit, if its carbon can also become graphite with no barrier, which may be too easy, the precursor alone first goes on depositing at 75 °C in rev-vdW-DF2. Only bare C atoms and chains become graphite, so any other fragments can jam the face, and delay that by over 100 K.", "rev-vdW-DF2": 348.0, "r²SCAN+rVV10": 373.0}, {"member": "[RhCl(CO)2]2", "note": "The precursor's carbon has no sink in the model's main runs, so any that stays shuts the face, and limits the growth by assumption. A lack of deposition by the precursor alone, or a window's upper end, is therefore no sign that it's stable. In the other limit, if its carbon can also become graphite with no barrier, which may be too easy, the precursor alone first goes on depositing at 250 °C in rev-vdW-DF2. Only bare C atoms and chains become graphite, so any other fragments can jam the face, and delay that by over 100 K. RhCl3 (which is assumed to be as volatile as RhI3) leaves as fast as its vapour pressure in the model allows at 475 to 650 °C in rev-vdW-DF2; 550 to 650 °C in r²SCAN+rVV10; 525 to 650 °C in optB88-vdW. That rate is an upper bound, and the pressure can be several powers of ten off, so any etching, onset or end of growth there is unsure.", "rev-vdW-DF2": 523.0, "r²SCAN+rVV10": 573.0, "optB88-vdW": 523.0, "RPBE": 423.0}]}, {"quantity": "the width of the film's window of self-limited growth up to 400 °C, in K (25 for each temperature in it)", "methods_and_checks": ["Our own mean-field simulations of thermal ALD on one face of the film, every 25 °C from 50 to 650 °C, with rate constants from plane-wave DFT: rev-vdW-DF2's structures and vibrations, and each functional's single points. Doses are 10 Pa of the precursor for 2 s and 100 Pa of each co-reactant for 10 s. optB88-vdW is close kin to rev-vdW-DF2, and RPBE has no dispersion, which can give a molecule a false barrier to landing. The model has only the film's own surface and buries free carbon only where a quantity says so, so it can miss the decomposition that ends a real window. It assumes that by-products never return, so that an uphill cycle can run, that a dose of Si or B limits itself, and that just one layer of a compound film can react in a cycle, and mixes freely. It also assumes that H and a co-reactant's own species don't crowd the precursor's, though in DFT's layers they do. Many windows rest on that, so a note gives rev-vdW-DF2's value with shared crowding where it differs. Each cycle has its own list of steps, whose choice can change a carbon-bearing precursor's growth hundreds of times, and decide whether there is any. A full layer can jam, since a step's products need their whole size in it, which can give a false lack of growth. Growth can be very sensitive to those sizes: making one residue 7% smaller cut one cycle's a hundredfold, and giving fragments that differ only in H their own sizes, in place of one, moved some onsets by over 200 K, in several functionals alike. Growth counts as the film's where it's near its composition, the precursor doesn't go on depositing with its residues, and no one foreign solid stays favoured, with over one atom a nm² of its foreign elements on the face, through all the doses (in unlimited growth, the precursor's) of the last cycle, or of most of the last ones where they swing. One usually is after some dose, so a real film may be impure. Growth doesn't count as self-limited where a longer dose of the precursor, or of a co-reactant with Al or Zn, was found to raise the deposit steeply, to several layers. All four functionals put every checked deposition from a halide, a carbonyl or RuO4 too far uphill, by about half of its enthalpy's mean size, so a lack of growth, or etching, may be false even where they agree. This model missed our pass mark against published processes (70% of each outcome right, and temperatures within 50 K, better than guessing their median and 75% in order). So did an earlier version, whose cases guided its changes. It ran at its own doses, on flat faces, and is fitted to no case, but wasn't built blind to any. Growth counted, self-limited or not, at any temperature that the paper tried, unless one foreign solid stayed favoured. The figures are rev-vdW-DF2's. Its new cases are too few for a pass. Of 6 processes that grew the metal, it grew it in 3, but all of those are just old cases with one more dose. In 6 that grew an oxide or a nitride, it grew no metal, but nothing else either. For 7 precursors, its temperatures of decomposition were a mean 219 K from the published ones (42% of the absolute temperature; +162 K with its sign), or 120 K (23%; +40 K) if their carbon can become graphite, against 85 K for guessing their median. Many of the published ones are only upper bounds, and one is disputed. On the old cases, which are no test of the changes, it grew the metal in 19 of the 24 that did (RPBE in 4, and rev-vdW-DF2 in 2 if every adsorbate crowds every other), and wrongly in 3 of the 11 that didn't. It was off by 78 K (16%; +58 K) in 18 lowest reported temperatures of growth, against 47 K for guessing, and by 267 K (50%; +255 K) in 8 of decomposition, or 126 K (24%; +37 K) with graphite, against 86 K. Temperatures outside 50 to 650 °C count as those ends, and without graphite 9 of the 15 precursors didn't decompose below 650 °C. Most of the processes that grew the metal burn the ligands of Ru, Rh or Ir, and none confirms the model's growth from a chloride, or of a silicide or an aluminide. The model also missed our pass mark on published processes for Co, Cu, Ni, Pt, W and four nitrides, with no silicide or aluminide among them. They were listed beforehand, but the model was then changed after runs on closely related cycles, and a few weren't calculated. In rev-vdW-DF2 it grew the metal in 13 of 15 that did (7 if every adsorbate crowds every other, and 4 in RPBE), though two of those were only a Cu precursor's own decomposition. The count stayed at 13 until more of nitrogen's steps were added, which made it 14, but that came after these results had been seen, so the gain is no test. It grew the metal in just 2 of 12 more that had been set aside as poorer tests. It grew a conducting nitride in 2 of 10 that did, and only from 450 °C. Of 28 that gave an oxide, another nitride or nothing, it wrongly grew the conductor in 11 (4 with that crowding), and nothing in 14. With O₂ or O₃ as the only co-reactant, all 12 processes of Co, Cu, Ni and W really gave oxides, but it gave the metal in 7. It was off by a mean 122 K (23% of the absolute temperature; +89 K with its sign) in 11 lowest reported temperatures of growth, most of all on the nitrides, against 79 K for guessing their median. In 11 temperatures of decomposition, many only bounds and none on Cu or Ni, it was off by 264 K (51%; +264 K), or 135 K (26%; +84 K) with graphite, against 66 K. Those figures count as 650 °C the 2 that didn't grow below that, and the 7 that didn't decompose (1 with graphite)."], "members": [{"member": "Rh(C2H4)2(acac)", "note": "The precursor's own deposition leaves 0 K of rev-vdW-DF2's window if its carbon can also become graphite with no barrier. The model keeps such atoms on top, for another dose to remove, so a real film may be less pure, or that solid. The precursor's carbon has no sink in the model's main runs, so any that stays shuts the face, and limits the growth by assumption. A lack of deposition by the precursor alone, or a window's upper end, is therefore no sign that it's stable. Only bare C atoms and chains become graphite, so any other fragments can jam the face, and delay that by over 100 K.", "rev-vdW-DF2": 225.0, "r²SCAN+rVV10": 250.0, "optB88-vdW": 250.0, "RPBE": 0.0}, {"member": "Rh(C2H4)2Cp", "note": "With shared crowding, 100 K. The precursor's own deposition leaves 75 K of rev-vdW-DF2's window if its carbon can also become graphite with no barrier. At 350 °C rev-vdW-DF2 favours solid C after Rh(C2H4)2Cp, by 0.92 eV an atom. The model keeps such atoms on top, for another dose to remove, so a real film may be less pure, or that solid. The precursor's carbon has no sink in the model's main runs, so any that stays shuts the face, and limits the growth by assumption. A lack of deposition by the precursor alone, or a window's upper end, is therefore no sign that it's stable. In the other limit, if its carbon can also become graphite with no barrier, which may be too easy, the precursor alone first goes on depositing at 350 °C in rev-vdW-DF2. Only bare C atoms and chains become graphite, so any other fragments can jam the face, and delay that by over 100 K. At 200 °C in r²SCAN+rVV10 the cycles don't settle, but swing, and their mean is given. Such swings need the model's uniform layer, and may not be real.", "r²SCAN+rVV10": 225.0, "RPBE": 0.0}, {"member": "Rh(CH2CHCH2)(CO)2", "note": "The precursor's own deposition leaves 75 K of rev-vdW-DF2's window if its carbon can also become graphite with no barrier. At 200 °C rev-vdW-DF2 favours solid C after Rh(CH2CHCH2)(CO)2, by 1.19 eV an atom. The model keeps such atoms on top, for another dose to remove, so a real film may be less pure, or that solid. The precursor's carbon has no sink in the model's main runs, so any that stays shuts the face, and limits the growth by assumption. A lack of deposition by the precursor alone, or a window's upper end, is therefore no sign that it's stable. In the other limit, if its carbon can also become graphite with no barrier, which may be too easy, the precursor alone first goes on depositing at 200 °C in rev-vdW-DF2. Only bare C atoms and chains become graphite, so any other fragments can jam the face, and delay that by over 100 K."}, {"member": "Rh(CH2CHCH2)3", "note": "With shared crowding, 375 K. The precursor's own deposition leaves 75 K of rev-vdW-DF2's window if its carbon can also become graphite with no barrier. At 250 °C rev-vdW-DF2 favours solid C after Rh(CH2CHCH2)3, by 1.16 eV an atom. The model keeps such atoms on top, for another dose to remove, so a real film may be less pure, or that solid. As the precursor lands, a ligand already lets go of much of its hold on the metal, so its binding includes that, and its first barriers aren't those of the whole molecule. Whether a search finds such a form is partly chance, and can make similar precursors' binding differ by over 2 eV. The precursor's carbon has no sink in the model's main runs, so any that stays shuts the face, and limits the growth by assumption. A lack of deposition by the precursor alone, or a window's upper end, is therefore no sign that it's stable. In the other limit, if its carbon can also become graphite with no barrier, which may be too easy, the precursor alone first goes on depositing at 175 °C in rev-vdW-DF2. Only bare C atoms and chains become graphite, so any other fragments can jam the face, and delay that by over 100 K.", "rev-vdW-DF2": 325.0, "r²SCAN+rVV10": 375.0, "optB88-vdW": 225.0, "RPBE": 50.0}, {"member": "Rh(CH2CHCHCH2)Cp", "note": "With shared crowding, 200 K. At 350 °C rev-vdW-DF2 favours solid C after Rh(CH2CHCHCH2)Cp, by 0.97 eV an atom. The model keeps such atoms on top, for another dose to remove, so a real film may be less pure, or that solid. As the precursor lands, a ligand already lets go of much of its hold on the metal, so its binding includes that, and its first barriers aren't those of the whole molecule. Whether a search finds such a form is partly chance, and can make similar precursors' binding differ by over 2 eV. The precursor's carbon has no sink in the model's main runs, so any that stays shuts the face, and limits the growth by assumption. A lack of deposition by the precursor alone, or a window's upper end, is therefore no sign that it's stable. In the other limit, if its carbon can also become graphite with no barrier, which may be too easy, the precursor alone first goes on depositing at 450 °C in rev-vdW-DF2. Only bare C atoms and chains become graphite, so any other fragments can jam the face, and delay that by over 100 K. ", "optB88-vdW": 100.0, "RPBE": 50.0}, {"member": "Rh(EtCp)(CO)2", "note": "With shared crowding, 75 K. The precursor's own deposition leaves 75 K of rev-vdW-DF2's window if its carbon can also become graphite with no barrier. At 350 °C rev-vdW-DF2 favours solid C after Rh(EtCp)(CO)2, by 0.94 eV an atom. The model keeps such atoms on top, for another dose to remove, so a real film may be less pure, or that solid. The precursor's carbon has no sink in the model's main runs, so any that stays shuts the face, and limits the growth by assumption. A lack of deposition by the precursor alone, or a window's upper end, is therefore no sign that it's stable. In the other limit, if its carbon can also become graphite with no barrier, which may be too easy, the precursor alone first goes on depositing at 325 °C in rev-vdW-DF2. Only bare C atoms and chains become graphite, so any other fragments can jam the face, and delay that by over 100 K.", "r²SCAN+rVV10": 225.0, "RPBE": 0.0}, {"member": "Rh(EtCp)(chd)", "note": "With shared crowding, 100 K. The precursor's own deposition leaves 25 K of rev-vdW-DF2's window if its carbon can also become graphite with no barrier. At 350 °C rev-vdW-DF2 favours solid C after Rh(EtCp)(chd), by 0.81 eV an atom. The model keeps such atoms on top, for another dose to remove, so a real film may be less pure, or that solid. The precursor's carbon has no sink in the model's main runs, so any that stays shuts the face, and limits the growth by assumption. A lack of deposition by the precursor alone, or a window's upper end, is therefore no sign that it's stable. In the other limit, if its carbon can also become graphite with no barrier, which may be too easy, the precursor alone first goes on depositing at 325 °C in rev-vdW-DF2. Only bare C atoms and chains become graphite, so any other fragments can jam the face, and delay that by over 100 K.", "RPBE": 0.0}, {"member": "Rh(EtCp)(cod)", "note": "With shared crowding, 25 K. The precursor's own deposition leaves 0 K of rev-vdW-DF2's window if its carbon can also become graphite with no barrier. At 400 °C rev-vdW-DF2 favours solid C after Rh(EtCp)(cod), by 0.83 eV an atom. The model keeps such atoms on top, for another dose to remove, so a real film may be less pure, or that solid. The precursor's carbon has no sink in the model's main runs, so any that stays shuts the face, and limits the growth by assumption. A lack of deposition by the precursor alone, or a window's upper end, is therefore no sign that it's stable. In the other limit, if its carbon can also become graphite with no barrier, which may be too easy, the precursor alone first goes on depositing at 325 °C in rev-vdW-DF2. Only bare C atoms and chains become graphite, so any other fragments can jam the face, and delay that by over 100 K. At 250 to 275 °C in r²SCAN+rVV10; 250 °C in optB88-vdW the cycles don't settle, but swing, and their mean is given. Such swings need the model's uniform layer, and may not be real.", "rev-vdW-DF2": 50.0, "optB88-vdW": 75.0, "RPBE": 0.0}, {"member": "Rh(Me-amd)(CO)2", "note": "That run has only the shared steps, and may crowd the precursor's own O, N or Si differently, so either result may be false. The precursor's carbon has no sink in the model's main runs, so any that stays shuts the face, and limits the growth by assumption. A lack of deposition by the precursor alone, or a window's upper end, is therefore no sign that it's stable. In the other limit, if its carbon can also become graphite with no barrier, which may be too easy, the precursor alone first goes on depositing at 275 °C in rev-vdW-DF2. Only bare C atoms and chains become graphite, so any other fragments can jam the face, and delay that by over 100 K. Only thresholds tell the two apart, so it may still rise in step with the dose.", "rev-vdW-DF2": 0.0, "optB88-vdW": 0.0}, {"member": "Rh(MeCp)(chd)", "note": "With shared crowding, 25 K. The precursor's own deposition leaves 0 K of rev-vdW-DF2's window if its carbon can also become graphite with no barrier. At 400 °C rev-vdW-DF2 favours solid C after Rh(MeCp)(chd), by 1.04 eV an atom. The model keeps such atoms on top, for another dose to remove, so a real film may be less pure, or that solid. The precursor's carbon has no sink in the model's main runs, so any that stays shuts the face, and limits the growth by assumption. A lack of deposition by the precursor alone, or a window's upper end, is therefore no sign that it's stable. In the other limit, if its carbon can also become graphite with no barrier, which may be too easy, the precursor alone first goes on depositing at 375 °C in rev-vdW-DF2. Only bare C atoms and chains become graphite, so any other fragments can jam the face, and delay that by over 100 K.", "rev-vdW-DF2": 50.0, "optB88-vdW": 50.0, "RPBE": 0.0}, {"member": "Rh(acac)(CO)2", "note": "With shared crowding, 100 K. The precursor's own deposition leaves 25 K of rev-vdW-DF2's window if its carbon can also become graphite with no barrier. At 225 °C rev-vdW-DF2 favours solid C after Rh(acac)(CO)2, by 1.14 eV an atom. The model keeps such atoms on top, for another dose to remove, so a real film may be less pure, or that solid. The precursor's carbon has no sink in the model's main runs, so any that stays shuts the face, and limits the growth by assumption. A lack of deposition by the precursor alone, or a window's upper end, is therefore no sign that it's stable. Only bare C atoms and chains become graphite, so any other fragments can jam the face, and delay that by over 100 K.", "optB88-vdW": 50.0, "RPBE": 0.0}, {"member": "Rh(acac)(cod)", "note": "With shared crowding, 25 K. The precursor's own deposition leaves 0 K of rev-vdW-DF2's window if its carbon can also become graphite with no barrier. At 400 °C rev-vdW-DF2 favours solid C after Rh(acac)(cod), by 0.93 eV an atom. The model keeps such atoms on top, for another dose to remove, so a real film may be less pure, or that solid. The precursor's carbon has no sink in the model's main runs, so any that stays shuts the face, and limits the growth by assumption. A lack of deposition by the precursor alone, or a window's upper end, is therefore no sign that it's stable. In the other limit, if its carbon can also become graphite with no barrier, which may be too easy, the precursor alone first goes on depositing at 375 °C in rev-vdW-DF2. Only bare C atoms and chains become graphite, so any other fragments can jam the face, and delay that by over 100 K. At 225 to 250 °C in optB88-vdW the cycles don't settle, but swing, and their mean is given. Such swings need the model's uniform layer, and may not be real.", "rev-vdW-DF2": 50.0, "RPBE": 0.0}, {"member": "Rh(acac)3", "note": "With shared crowding, 200 K. The precursor's own deposition leaves 25 K of rev-vdW-DF2's window if its carbon can also become graphite with no barrier. The model keeps such atoms on top, for another dose to remove, so a real film may be less pure, or that solid. The precursor's carbon has no sink in the model's main runs, so any that stays shuts the face, and limits the growth by assumption. A lack of deposition by the precursor alone, or a window's upper end, is therefore no sign that it's stable. In the other limit, if its carbon can also become graphite with no barrier, which may be too easy, the precursor alone first goes on depositing at 225 °C in rev-vdW-DF2. Only bare C atoms and chains become graphite, so any other fragments can jam the face, and delay that by over 100 K.", "rev-vdW-DF2": 225.0, "r²SCAN+rVV10": 200.0, "optB88-vdW": 250.0, "RPBE": 0.0}, {"member": "Rh(cod)Cp", "note": "With shared crowding, 75 K. The precursor's own deposition leaves 75 K of rev-vdW-DF2's window if its carbon can also become graphite with no barrier. At 350 °C rev-vdW-DF2 favours solid C after Rh(cod)Cp, by 1.00 eV an atom. The model keeps such atoms on top, for another dose to remove, so a real film may be less pure, or that solid. The precursor's carbon has no sink in the model's main runs, so any that stays shuts the face, and limits the growth by assumption. A lack of deposition by the precursor alone, or a window's upper end, is therefore no sign that it's stable. In the other limit, if its carbon can also become graphite with no barrier, which may be too easy, the precursor alone first goes on depositing at 375 °C in rev-vdW-DF2. Only bare C atoms and chains become graphite, so any other fragments can jam the face, and delay that by over 100 K. At 175 to 225 °C in r²SCAN+rVV10 the cycles don't settle, but swing, and their mean is given. Such swings need the model's uniform layer, and may not be real.", "r²SCAN+rVV10": 200.0, "optB88-vdW": 100.0, "RPBE": 0.0}, {"member": "Rh(hfac)(CO)2", "note": "With shared crowding, 175 K. The model keeps such atoms on top, for another dose to remove, so a real film may be less pure, or that solid. The precursor's carbon has no sink in the model's main runs, so any that stays shuts the face, and limits the growth by assumption. A lack of deposition by the precursor alone, or a window's upper end, is therefore no sign that it's stable. In the other limit, if its carbon can also become graphite with no barrier, which may be too easy, the precursor alone still stops up to 650 °C in rev-vdW-DF2. Other residues, or fragments that don't reach bare C, can still shut the face, so that is no sign of stability either. Such swings need the model's uniform layer, and may not be real.", "rev-vdW-DF2": 250.0, "r²SCAN+rVV10": 250.0, "optB88-vdW": 275.0}, {"member": "RhCl3", "note": "In rev-vdW-DF2, if it is as volatile as RhI3, RhCl3's dose is over 10,000 times its vapour pressure at 50 to 575 °C, so it would probably just condense there. The model doesn't let it, so any growth there may be false.", "rev-vdW-DF2": 175.0, "r²SCAN+rVV10": 200.0, "optB88-vdW": 200.0}, {"member": "RhCp(CO)2", "note": "With shared crowding, 100 K. At 350 °C rev-vdW-DF2 favours solid C after RhCp(CO)2, by 1.09 eV an atom. The model keeps such atoms on top, for another dose to remove, so a real film may be less pure, or that solid. The precursor's carbon has no sink in the model's main runs, so any that stays shuts the face, and limits the growth by assumption. A lack of deposition by the precursor alone, or a window's upper end, is therefore no sign that it's stable. In the other limit, if its carbon can also become graphite with no barrier, which may be too easy, the precursor alone first goes on depositing at 400 °C in rev-vdW-DF2. Only bare C atoms and chains become graphite, so any other fragments can jam the face, and delay that by over 100 K. ", "r²SCAN+rVV10": 250.0, "optB88-vdW": 100.0}, {"member": "RhF6", "note": "With shared crowding, 250 K. At 275 °C rev-vdW-DF2 favours solid RhF3 after RhF6, by 0.70 eV an atom. The model keeps such atoms on top, for another dose to remove, so a real film may be less pure, or that solid. That rate is an upper bound, and the pressure can be several powers of ten off, so any etching, onset or end of growth there is unsure. Up to 400 °C the film is etched as RhF5 in only some functionals (400 °C in RPBE), so that may be their error. Up to 400 °C the film is etched as RhF4 in only some functionals (350 to 375 °C in RPBE), so that may be their error. Near or below the simulated amounts of F*, DFT's layers rebuild the face or react, so their saturation is unsure, and a real face may go on reacting.", "optB88-vdW": 350.0, "RPBE": 75.0}, {"member": "RhH(CO)4", "note": "The precursor's carbon has no sink in the model's main runs, so any that stays shuts the face, and limits the growth by assumption. A lack of deposition by the precursor alone, or a window's upper end, is therefore no sign that it's stable. In the other limit, if its carbon can also become graphite with no barrier, which may be too easy, the precursor alone first goes on depositing at 75 °C in rev-vdW-DF2. Only bare C atoms and chains become graphite, so any other fragments can jam the face, and delay that by over 100 K. Growth counts as self-limited at 100 °C in r²SCAN+rVV10, though it's unlimited at a lower temperature. Only thresholds tell the two apart, so it may still rise in step with the dose.", "RPBE": 0.0}, {"member": "RhH(PF3)4", "note": "With shared crowding, 25 K. ", "rev-vdW-DF2": 0.0, "r²SCAN+rVV10": 0.0, "optB88-vdW": 0.0, "RPBE": 0.0}, {"member": "[RhCl(CO)2]2", "note": "With shared crowding, 175 K. The precursor's carbon has no sink in the model's main runs, so any that stays shuts the face, and limits the growth by assumption. A lack of deposition by the precursor alone, or a window's upper end, is therefore no sign that it's stable. In the other limit, if its carbon can also become graphite with no barrier, which may be too easy, the precursor alone first goes on depositing at 250 °C in rev-vdW-DF2. Only bare C atoms and chains become graphite, so any other fragments can jam the face, and delay that by over 100 K. RhCl3 (which is assumed to be as volatile as RhI3) leaves as fast as its vapour pressure in the model allows at 475 to 650 °C in rev-vdW-DF2; 550 to 650 °C in r²SCAN+rVV10; 525 to 650 °C in optB88-vdW. That rate is an upper bound, and the pressure can be several powers of ten off, so any etching, onset or end of growth there is unsure.", "rev-vdW-DF2": 200.0, "r²SCAN+rVV10": 200.0, "optB88-vdW": 200.0}, {"member": "[RhCl(PF3)2]2", "note": "RhCl3 (which is assumed to be as volatile as RhI3) leaves as fast as its vapour pressure in the model allows at 550 to 625 °C in r²SCAN+rVV10; 525 °C in optB88-vdW. That rate is an upper bound, and the pressure can be several powers of ten off, so any etching, onset or end of growth there is unsure.", "rev-vdW-DF2": 175.0, "r²SCAN+rVV10": 175.0, "optB88-vdW": 200.0}]}]}